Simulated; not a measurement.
{"series": "Wet etching by HF with H₃O⁺, with 3 further water molecules: MO(OH)₂–OMO(OH)₂", "what_changes": "the element M", "about": "These values are gathered from the members' own records, and the series may have further members that aren't given here. A pair of members is compared in the methods that have both. The methods disagree on it if two put it in opposite orders, each by more than any stated margin, and it's otherwise too close to tell if one is within that margin. Signs are counted likewise. A percentage is null where the mean size is within the margin. Agreement between methods doesn't show that they're right.", "quantities": [{"quantity": "the free-energy barrier at 25 °C, in kJ/mol, as the largest rise from the separate reactants, their complex or an intermediate", "methods_and_checks": ["Each cluster is a free molecule, whose name gives the bond that breaks after a dash, or as atoms 1 and 2 of its SMILES, and one step's rate isn't a film's etch rate. The functionals' values are def2-TZVPD single points by PySCF 2.15.1, in SMD water unless another continuum is named, on B3LYP-D4's structures, which a learned potential proposed, and with B3LYP-D4's vibrations. Any CCSD(T) is Psi4 1.11's DLPNO, with MP2's correction to the basis limit and ωB97M-V's solvation. The separate reactants are the cluster alone, and the etchant with its waters, each at 1 mol/L but for water, which is pure. Every method's barrier is along the path whose top is the lowest found by ωB97M-V, though it may start from a minimum beside that path, and every method's highest free energy is on that same path, which needn't be the lowest by the other methods. These calculations missed their check against measurements. ωB97M-V's barriers are 13 kJ/mol (17%) off on average for molecules in water, and order 49 of 53 clearly different pairs rightly, but its differences are about as far off as the measured ones are large. Against films' etch rates it's 27 kJ/mol (30%) off for Si, Ge and their compounds, and 44 (54%) too low for metals' oxides. It orders only 24 of 35 clear pairs of films rightly, and wrongly makes nitride faster than silica in dilute HF, and Ge slower than Si in H₂O₂.", "A metal starts with at most four neighbours here, fewer than it has in many solids, and so may react far more easily than its film. Its levels include its uptake of water, which is taken to be fast, so they aren't like for like with a nonmetal's. It can take up only the case's own few waters, which it shares with any second metal, so it may still have too few.", "The etchant's parts start together, and the cost of bringing them together from a dilute bath is left out."], "members": [{"member": "VO(OH)₂–OVO(OH)₂", "note": "Binding first. Its zero leaves out the coming together of HF and H₃O⁺ from a dilute bath, whose free energy is +21 kJ/mol by ωB97M-V at 1 mol/L, from three waters round each. Its record lists a doubt.", "ωB97M-V": 43.7, "PBE0-D3(BJ)": 55.7, "r²SCAN-D4": 48.6, "LC-ωPBE-D3(BJ)": 46.0, "ωB97M-V in C-PCM": 50.0}, {"member": "NbO(OH)₂–ONbO(OH)₂", "note": "Binding first. Its zero leaves out the coming together of HF and H₃O⁺ from a dilute bath, whose free energy is +21 kJ/mol by ωB97M-V at 1 mol/L, from three waters round each. Its record lists a doubt.", "ωB97M-V": 38.8, "PBE0-D3(BJ)": 33.8, "r²SCAN-D4": 38.7, "LC-ωPBE-D3(BJ)": 35.4, "ωB97M-V in C-PCM": 41.1}, {"member": "TaO(OH)₂–OTaO(OH)₂", "note": "Binding first. Its zero leaves out the coming together of HF and H₃O⁺ from a dilute bath, whose free energy is +21 kJ/mol by ωB97M-V at 1 mol/L, from three waters round each.", "ωB97M-V": 70.9, "PBE0-D3(BJ)": 64.9, "r²SCAN-D4": 67.0, "LC-ωPBE-D3(BJ)": 72.5, "ωB97M-V in C-PCM": 89.6}], "agreement": {"margin": 4.0, "all methods": {"on_each_member's_sign": {"agree": 3, "disagree": 0}, "on_each_pair's_order": {"agree": 3, "disagree": 0}}, "PBE0-D3(BJ) against ωB97M-V": {"on_each_member's_sign": {"agree": 3, "disagree": 0}, "on_each_pair's_order": {"agree": 3, "disagree": 0}, "mean_difference": 0.333, "mean_absolute_difference_as_percent_of_the_mean_size": 15.0, "mean_absolute_difference_in_changes_between_members_as_percent_of_their_mean_size": 56.1}, "r²SCAN-D4 against ωB97M-V": {"on_each_member's_sign": {"agree": 3, "disagree": 0}, "on_each_pair's_order": {"agree": 3, "disagree": 0}, "mean_difference": 0.3, "mean_absolute_difference_as_percent_of_the_mean_size": 5.8, "mean_absolute_difference_in_changes_between_members_as_percent_of_their_mean_size": 27.4}, "LC-ωPBE-D3(BJ) against ωB97M-V": {"on_each_member's_sign": {"agree": 3, "disagree": 0}, "on_each_pair's_order": {"agree": 3, "disagree": 0}, "mean_difference": 0.167, "mean_absolute_difference_as_percent_of_the_mean_size": 4.8, "mean_absolute_difference_in_changes_between_members_as_percent_of_their_mean_size": 17.8}, "ωB97M-V in C-PCM against ωB97M-V": {"on_each_member's_sign": {"agree": 3, "disagree": 0}, "on_each_pair's_order": {"agree": 3, "disagree": 0}, "mean_difference": 9.1, "mean_absolute_difference_as_percent_of_the_mean_size": 17.8, "mean_absolute_difference_in_changes_between_members_as_percent_of_their_mean_size": 51.1}}}, {"quantity": "the path's highest free energy above the separate reactants at 25 °C, in kJ/mol", "methods_and_checks": ["Each cluster is a free molecule, whose name gives the bond that breaks after a dash, or as atoms 1 and 2 of its SMILES, and one step's rate isn't a film's etch rate. The functionals' values are def2-TZVPD single points by PySCF 2.15.1, in SMD water unless another continuum is named, on B3LYP-D4's structures, which a learned potential proposed, and with B3LYP-D4's vibrations. Any CCSD(T) is Psi4 1.11's DLPNO, with MP2's correction to the basis limit and ωB97M-V's solvation. The separate reactants are the cluster alone, and the etchant with its waters, each at 1 mol/L but for water, which is pure. Every method's barrier is along the path whose top is the lowest found by ωB97M-V, though it may start from a minimum beside that path, and every method's highest free energy is on that same path, which needn't be the lowest by the other methods. These calculations missed their check against measurements. ωB97M-V's barriers are 13 kJ/mol (17%) off on average for molecules in water, and order 49 of 53 clearly different pairs rightly, but its differences are about as far off as the measured ones are large. Against films' etch rates it's 27 kJ/mol (30%) off for Si, Ge and their compounds, and 44 (54%) too low for metals' oxides. It orders only 24 of 35 clear pairs of films rightly, and wrongly makes nitride faster than silica in dilute HF, and Ge slower than Si in H₂O₂.", "A metal starts with at most four neighbours here, fewer than it has in many solids, and so may react far more easily than its film. Its levels include its uptake of water, which is taken to be fast, so they aren't like for like with a nonmetal's. It can take up only the case's own few waters, which it shares with any second metal, so it may still have too few.", "The etchant's parts start together, and the cost of bringing them together from a dilute bath is left out."], "members": [{"member": "VO(OH)₂–OVO(OH)₂", "ωB97M-V": 43.7, "PBE0-D3(BJ)": 55.3, "r²SCAN-D4": 48.6, "LC-ωPBE-D3(BJ)": 46.0, "ωB97M-V in C-PCM": 50.0}, {"member": "NbO(OH)₂–ONbO(OH)₂", "ωB97M-V": -36.2, "PBE0-D3(BJ)": -6.6, "r²SCAN-D4": -26.1, "LC-ωPBE-D3(BJ)": -25.5, "ωB97M-V in C-PCM": -54.0}, {"member": "TaO(OH)₂–OTaO(OH)₂", "ωB97M-V": -81.4, "PBE0-D3(BJ)": -53.4, "r²SCAN-D4": -73.5, "LC-ωPBE-D3(BJ)": -76.8, "ωB97M-V in C-PCM": -118.0}], "agreement": {"margin": 4.0, "all methods": {"on_each_member's_sign": {"agree": 3, "disagree": 0}, "on_each_pair's_order": {"agree": 3, "disagree": 0}}, "PBE0-D3(BJ) against ωB97M-V": {"on_each_member's_sign": {"agree": 3, "disagree": 0}, "on_each_pair's_order": {"agree": 3, "disagree": 0}, "mean_difference": 23.1, "mean_absolute_difference_as_percent_of_the_mean_size": 42.9, "mean_absolute_difference_in_changes_between_members_as_percent_of_their_mean_size": 14.4}, "r²SCAN-D4 against ωB97M-V": {"on_each_member's_sign": {"agree": 3, "disagree": 0}, "on_each_pair's_order": {"agree": 3, "disagree": 0}, "mean_difference": 7.63, "mean_absolute_difference_as_percent_of_the_mean_size": 14.2, "mean_absolute_difference_in_changes_between_members_as_percent_of_their_mean_size": 4.2}, "LC-ωPBE-D3(BJ) against ωB97M-V": {"on_each_member's_sign": {"agree": 3, "disagree": 0}, "on_each_pair's_order": {"agree": 3, "disagree": 0}, "mean_difference": 5.87, "mean_absolute_difference_as_percent_of_the_mean_size": 10.9, "mean_absolute_difference_in_changes_between_members_as_percent_of_their_mean_size": 6.7}, "ωB97M-V in C-PCM against ωB97M-V": {"on_each_member's_sign": {"agree": 3, "disagree": 0}, "on_each_pair's_order": {"agree": 3, "disagree": 0}, "mean_difference": -16.0, "mean_absolute_difference_as_percent_of_the_mean_size": 37.6, "mean_absolute_difference_in_changes_between_members_as_percent_of_their_mean_size": 34.3}}}]}